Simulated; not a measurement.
{"series": "On Rh(111) with an adatom, one Rh atom takes 2 Cl and then one CO after another", "what_changes": "their number", "about": "These values are gathered from the members' own records, and the series may have further members that aren't given here. A pair of members is compared in the methods that have both. The methods disagree on it if two put it in opposite orders, each by more than any stated margin, and it's otherwise too close to tell if one is within that margin. Signs are counted likewise. A percentage is null where the mean size is within the margin. Agreement between methods doesn't show that they're right.", "quantities": [{"quantity": "the energy to take up the last ligand, in eV", "methods_and_checks": ["A model of a step in thermal atomic layer etching. Materials and reagents are varied systematically, so this pair needn't be a known or workable etch. Each value is the energy of its equation's right side less the left, so a large positive one is a very unfavourable step. What isn't in square brackets is a gas. Each gas is the one written molecule, though some would condense or form dimers, as those of Al and Ga do strongly. Plane-wave PAW DFT, with no zero-point terms. Learned potentials proposed the structures, r²SCAN+rVV10 converged them, and any other method is a single point on those. RPBE has no dispersion term, so can put a state that dispersion binds, as it does a large adsorbed molecule, far too high. This sort of step hasn't been checked against measurements on surfaces."], "members": [{"member": "1", "note": "[Rh with 2 Cl] + CO → [Rh with 2 Cl and 1 CO]. No carbonyl was checked against measurements, and these methods may all bind CO far too strongly. The hybrids bind two CO to gaseous CoCl₂, NiCl₂ and CuCl 24 to 59% more weakly than r²SCAN+rVV10 does. By DFT, the surface with 2 Cl and 1 CO on its Rh atom is metastable by about 0.4 eV. Its own record lists a doubt.", "r²SCAN+rVV10": -2.03, "rev-vdW-DF2": -1.79, "RPBE": -1.28}, {"member": "2", "note": "[Rh with 2 Cl and 1 CO] + CO → [Rh with 2 Cl and 2 CO]. No carbonyl was checked against measurements, and these methods may all bind CO far too strongly. The hybrids bind two CO to gaseous CoCl₂, NiCl₂ and CuCl 24 to 59% more weakly than r²SCAN+rVV10 does. By DFT, the surface with 2 Cl and 1 CO on its Rh atom is metastable by about 0.4 eV. Its own record lists a doubt.", "r²SCAN+rVV10": -2.49, "rev-vdW-DF2": -2.28, "RPBE": -1.69}, {"member": "3", "note": "One of its states wasn't found as a sound minimum, though it may have one."}], "agreement": {"margin": 0.03, "all methods but RPBE": {"on_each_member's_sign": {"agree": 2, "disagree": 0}, "on_each_pair's_order": {"agree": 1, "disagree": 0}}, "all methods": {"on_each_member's_sign": {"agree": 2, "disagree": 0}, "on_each_pair's_order": {"agree": 1, "disagree": 0}}, "rev-vdW-DF2 against r²SCAN+rVV10": {"on_each_member's_sign": {"agree": 2, "disagree": 0}, "on_each_pair's_order": {"agree": 1, "disagree": 0}, "mean_difference": 0.225, "mean_absolute_difference_as_percent_of_the_mean_size": 10.0, "mean_absolute_difference_in_changes_between_members_as_percent_of_their_mean_size": 6.5}, "RPBE against r²SCAN+rVV10": {"on_each_member's_sign": {"agree": 2, "disagree": 0}, "on_each_pair's_order": {"agree": 1, "disagree": 0}, "mean_difference": 0.775, "mean_absolute_difference_as_percent_of_the_mean_size": 34.3, "mean_absolute_difference_in_changes_between_members_as_percent_of_their_mean_size": 10.9}}}, {"quantity": "the energy for the atom to leave with its ligands, in eV", "methods_and_checks": ["A model of a step in thermal atomic layer etching. Materials and reagents are varied systematically, so this pair needn't be a known or workable etch. Each value is the energy of its equation's right side less the left, so a large positive one is a very unfavourable step. What isn't in square brackets is a gas. Each gas is the one written molecule, though some would condense or form dimers, as those of Al and Ga do strongly. Plane-wave PAW DFT, with no zero-point terms. Learned potentials proposed the structures, r²SCAN+rVV10 converged them, and any other method is a single point on those. RPBE has no dispersion term, so can put a state that dispersion binds, as it does a large adsorbed molecule, far too high. This sort of step hasn't been checked against measurements on surfaces."], "members": [{"member": "1", "note": "[Rh with 2 Cl and 1 CO] → [flat surface] + RhCl₂(CO). No carbonyl was checked against measurements, and these methods may all bind CO far too strongly. The hybrids bind two CO to gaseous CoCl₂, NiCl₂ and CuCl 24 to 59% more weakly than r²SCAN+rVV10 does. By DFT, the surface with 2 Cl and 1 CO on its Rh atom is metastable by about 0.4 eV. Its own record lists a doubt.", "r²SCAN+rVV10": 4.53, "rev-vdW-DF2": 4.0, "RPBE": 2.33}, {"member": "2", "note": "[Rh with 2 Cl and 2 CO] → [flat surface] + RhCl₂(CO)₂. No carbonyl was checked against measurements, and these methods may all bind CO far too strongly. The hybrids bind two CO to gaseous CoCl₂, NiCl₂ and CuCl 24 to 59% more weakly than r²SCAN+rVV10 does. Its own record lists a doubt.", "r²SCAN+rVV10": 5.7, "rev-vdW-DF2": 5.04, "RPBE": 3.07}, {"member": "3", "note": "One of its states wasn't found as a sound minimum, though it may have one."}], "agreement": {"margin": 0.03, "all methods but RPBE": {"on_each_member's_sign": {"agree": 2, "disagree": 0}, "on_each_pair's_order": {"agree": 1, "disagree": 0}}, "all methods": {"on_each_member's_sign": {"agree": 2, "disagree": 0}, "on_each_pair's_order": {"agree": 1, "disagree": 0}}, "rev-vdW-DF2 against r²SCAN+rVV10": {"on_each_member's_sign": {"agree": 2, "disagree": 0}, "on_each_pair's_order": {"agree": 1, "disagree": 0}, "mean_difference": -0.595, "mean_absolute_difference_as_percent_of_the_mean_size": 11.6, "mean_absolute_difference_in_changes_between_members_as_percent_of_their_mean_size": 11.1}, "RPBE against r²SCAN+rVV10": {"on_each_member's_sign": {"agree": 2, "disagree": 0}, "on_each_pair's_order": {"agree": 1, "disagree": 0}, "mean_difference": -2.42, "mean_absolute_difference_as_percent_of_the_mean_size": 47.2, "mean_absolute_difference_in_changes_between_members_as_percent_of_their_mean_size": 36.8}}}, {"quantity": "the energy of the whole removal from this site, in eV", "methods_and_checks": ["A model of a step in thermal atomic layer etching. Materials and reagents are varied systematically, so this pair needn't be a known or workable etch. Each value is the energy of its equation's right side less the left, so a large positive one is a very unfavourable step. What isn't in square brackets is a gas. Each gas is the one written molecule, though some would condense or form dimers, as those of Al and Ga do strongly. Plane-wave PAW DFT, with no zero-point terms. Learned potentials proposed the structures, r²SCAN+rVV10 converged them, and any other method is a single point on those. RPBE has no dispersion term, so can put a state that dispersion binds, as it does a large adsorbed molecule, far too high. This sort of step hasn't been checked against measurements on surfaces."], "members": [{"member": "1", "note": "[surface] + 2 HCl + CO → [flat surface] + RhCl₂(CO) + H₂. No carbonyl was checked against measurements, and these methods may all bind CO far too strongly. The hybrids bind two CO to gaseous CoCl₂, NiCl₂ and CuCl 24 to 59% more weakly than r²SCAN+rVV10 does. Its own record lists a doubt.", "r²SCAN+rVV10": -0.78, "rev-vdW-DF2": -0.75, "RPBE": -0.83}, {"member": "2", "note": "[surface] + 2 HCl + 2 CO → [flat surface] + RhCl₂(CO)₂ + H₂. No carbonyl was checked against measurements, and these methods may all bind CO far too strongly. The hybrids bind two CO to gaseous CoCl₂, NiCl₂ and CuCl 24 to 59% more weakly than r²SCAN+rVV10 does. Its own record lists a doubt.", "r²SCAN+rVV10": -2.09, "rev-vdW-DF2": -2.0, "RPBE": -1.78}, {"member": "3", "note": "[surface] + 2 HCl + 3 CO → [flat surface] + RhCl₂(CO)₃ + H₂. No carbonyl was checked against measurements, and these methods may all bind CO far too strongly. The hybrids bind two CO to gaseous CoCl₂, NiCl₂ and CuCl 24 to 59% more weakly than r²SCAN+rVV10 does. Its own record lists a doubt.", "r²SCAN+rVV10": -2.78, "rev-vdW-DF2": -2.63, "RPBE": -2.17}], "agreement": {"margin": 0.03, "all methods but RPBE": {"on_each_member's_sign": {"agree": 3, "disagree": 0}, "on_each_pair's_order": {"agree": 3, "disagree": 0}}, "all methods": {"on_each_member's_sign": {"agree": 3, "disagree": 0}, "on_each_pair's_order": {"agree": 3, "disagree": 0}}, "rev-vdW-DF2 against r²SCAN+rVV10": {"on_each_member's_sign": {"agree": 3, "disagree": 0}, "on_each_pair's_order": {"agree": 3, "disagree": 0}, "mean_difference": 0.09, "mean_absolute_difference_as_percent_of_the_mean_size": 4.8, "mean_absolute_difference_in_changes_between_members_as_percent_of_their_mean_size": 6.0}, "RPBE against r²SCAN+rVV10": {"on_each_member's_sign": {"agree": 3, "disagree": 0}, "on_each_pair's_order": {"agree": 3, "disagree": 0}, "mean_difference": 0.29, "mean_absolute_difference_as_percent_of_the_mean_size": 17.2, "mean_absolute_difference_in_changes_between_members_as_percent_of_their_mean_size": 33.0}}}, {"quantity": "the energy of the whole removal from the bulk crystal, in eV", "methods_and_checks": ["A model of a step in thermal atomic layer etching. Materials and reagents are varied systematically, so this pair needn't be a known or workable etch. Each value is the energy of its equation's right side less the left, so a large positive one is a very unfavourable step. What isn't in square brackets is a gas. Each gas is the one written molecule, though some would condense or form dimers, as those of Al and Ga do strongly. Plane-wave PAW DFT, with no zero-point terms. Learned potentials proposed the structures, r²SCAN+rVV10 converged them, and any other method is a single point on those. RPBE has no dispersion term, so can put a state that dispersion binds, as it does a large adsorbed molecule, far too high. This sort of step hasn't been checked against measurements on surfaces."], "members": [{"member": "1", "note": "[Rh's share of the crystal] + 2 HCl + CO → RhCl₂(CO) + H₂. No carbonyl was checked against measurements, and these methods may all bind CO far too strongly. The hybrids bind two CO to gaseous CoCl₂, NiCl₂ and CuCl 24 to 59% more weakly than r²SCAN+rVV10 does. Its own record lists a doubt.", "r²SCAN+rVV10": 0.81, "rev-vdW-DF2": 0.86, "RPBE": 0.46}, {"member": "2", "note": "[Rh's share of the crystal] + 2 HCl + 2 CO → RhCl₂(CO)₂ + H₂. No carbonyl was checked against measurements, and these methods may all bind CO far too strongly. The hybrids bind two CO to gaseous CoCl₂, NiCl₂ and CuCl 24 to 59% more weakly than r²SCAN+rVV10 does. Its own record lists a doubt.", "r²SCAN+rVV10": -0.5, "rev-vdW-DF2": -0.38, "RPBE": -0.49}, {"member": "3", "note": "[Rh's share of the crystal] + 2 HCl + 3 CO → RhCl₂(CO)₃ + H₂. No carbonyl was checked against measurements, and these methods may all bind CO far too strongly. The hybrids bind two CO to gaseous CoCl₂, NiCl₂ and CuCl 24 to 59% more weakly than r²SCAN+rVV10 does. Its own record lists a doubt.", "r²SCAN+rVV10": -1.19, "rev-vdW-DF2": -1.01, "RPBE": -0.87}], "agreement": {"margin": 0.03, "all methods but RPBE": {"on_each_member's_sign": {"agree": 3, "disagree": 0}, "on_each_pair's_order": {"agree": 3, "disagree": 0}}, "all methods": {"on_each_member's_sign": {"agree": 3, "disagree": 0}, "on_each_pair's_order": {"agree": 3, "disagree": 0}}, "rev-vdW-DF2 against r²SCAN+rVV10": {"on_each_member's_sign": {"agree": 3, "disagree": 0}, "on_each_pair's_order": {"agree": 3, "disagree": 0}, "mean_difference": 0.117, "mean_absolute_difference_as_percent_of_the_mean_size": 14.0, "mean_absolute_difference_in_changes_between_members_as_percent_of_their_mean_size": 6.5}, "RPBE against r²SCAN+rVV10": {"on_each_member's_sign": {"agree": 3, "disagree": 0}, "on_each_pair's_order": {"agree": 3, "disagree": 0}, "mean_difference": -0.00667, "mean_absolute_difference_as_percent_of_the_mean_size": 27.2, "mean_absolute_difference_in_changes_between_members_as_percent_of_their_mean_size": 33.5}}}]}